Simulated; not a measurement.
{"series": "On MnCl₂(10-14), one Mn atom takes one CH₃CN after another", "what_changes": "their number", "about": "These values are gathered from the members' own records, and the series may have further members that aren't given here. A pair of members is compared in the methods that have both. The methods disagree on it if two put it in opposite orders, each by more than any stated margin, and it's otherwise too close to tell if one is within that margin. Signs are counted likewise. A percentage is null where the mean size is within the margin. Agreement between methods doesn't show that they're right.", "quantities": [{"quantity": "the energy to take up the last ligand, in eV", "methods_and_checks": ["A model of a step in thermal atomic layer etching. Materials and reagents are varied systematically, so this pair needn't be a known or workable etch. Each value is the energy of its equation's right side less the left, so a large positive one is a very unfavourable step. What isn't in square brackets is a gas. Each gas is the one written molecule, though some would condense or form dimers, as those of Al and Ga do strongly. Plane-wave PAW DFT, with no zero-point terms. Learned potentials proposed the structures, r²SCAN+rVV10 converged them, and any other method is a single point on those. RPBE has no dispersion term, so can put a state that dispersion binds, as it does a large adsorbed molecule, far too high. This sort of step hasn't been checked against measurements on surfaces. With two or more ligands on the atom, one search alone can miss a far lower form. "], "members": [{"member": "1", "note": "[surface] + CH₃CN → [Mn with 1 CH₃CN].", "r²SCAN+rVV10": -0.88, "HSE06-D3(BJ)": -0.83, "rev-vdW-DF2": -0.78, "RPBE": -0.34, "ωB97M-V": -0.86}, {"member": "2", "note": "[Mn with 1 CH₃CN] + CH₃CN → [Mn with 2 CH₃CN]. With 2 CH₃CN, 1 of the surface's own Cl has gone to a new site, and that state's energy includes this, on which the methods can differ much.", "r²SCAN+rVV10": -0.61, "HSE06-D3(BJ)": -0.55, "rev-vdW-DF2": -0.52, "RPBE": 0.07, "ωB97M-V": -0.59}], "agreement": {"margin": 0.03, "all methods but RPBE": {"on_each_member's_sign": {"agree": 2, "disagree": 0}, "on_each_pair's_order": {"agree": 1, "disagree": 0}}, "all methods": {"on_each_member's_sign": {"agree": 1, "disagree": 1}, "on_each_pair's_order": {"agree": 1, "disagree": 0}}, "HSE06-D3(BJ) against r²SCAN+rVV10": {"on_each_member's_sign": {"agree": 2, "disagree": 0}, "on_each_pair's_order": {"agree": 1, "disagree": 0}, "mean_difference": 0.055, "mean_absolute_difference_as_percent_of_the_mean_size": 7.4, "mean_absolute_difference_in_changes_between_members_as_percent_of_their_mean_size": 3.7}, "rev-vdW-DF2 against r²SCAN+rVV10": {"on_each_member's_sign": {"agree": 2, "disagree": 0}, "on_each_pair's_order": {"agree": 1, "disagree": 0}, "mean_difference": 0.095, "mean_absolute_difference_as_percent_of_the_mean_size": 12.8, "mean_absolute_difference_in_changes_between_members_as_percent_of_their_mean_size": 3.7}, "ωB97M-V against r²SCAN+rVV10": {"on_each_member's_sign": {"agree": 2, "disagree": 0}, "on_each_pair's_order": {"agree": 1, "disagree": 0}, "mean_difference": 0.02, "mean_absolute_difference_as_percent_of_the_mean_size": 2.7, "mean_absolute_difference_in_changes_between_members_as_percent_of_their_mean_size": 0.0}, "RPBE against r²SCAN+rVV10": {"on_each_member's_sign": {"agree": 1, "disagree": 1}, "on_each_pair's_order": {"agree": 1, "disagree": 0}, "mean_difference": 0.61, "mean_absolute_difference_as_percent_of_the_mean_size": 81.9, "mean_absolute_difference_in_changes_between_members_as_percent_of_their_mean_size": 51.9}}}, {"quantity": "the energy for the atom to leave with its ligands, in eV", "methods_and_checks": ["A model of a step in thermal atomic layer etching. Materials and reagents are varied systematically, so this pair needn't be a known or workable etch. Each value is the energy of its equation's right side less the left, so a large positive one is a very unfavourable step. What isn't in square brackets is a gas. Each gas is the one written molecule, though some would condense or form dimers, as those of Al and Ga do strongly. Plane-wave PAW DFT, with no zero-point terms. Learned potentials proposed the structures, r²SCAN+rVV10 converged them, and any other method is a single point on those. RPBE has no dispersion term, so can put a state that dispersion binds, as it does a large adsorbed molecule, far too high. This sort of step hasn't been checked against measurements on surfaces. With two or more ligands on the atom, one search alone can miss a far lower form. "], "members": [{"member": "1", "note": "[Mn with 1 CH₃CN] → [vacancy] + MnCl₂(CH₃CN).", "r²SCAN+rVV10": 2.8, "HSE06-D3(BJ)": 2.99, "rev-vdW-DF2": 2.29, "RPBE": 0.8, "ωB97M-V": 3.07}, {"member": "2", "note": "[Mn with 2 CH₃CN] → [vacancy] + MnCl₂(CH₃CN)₂. With 2 CH₃CN, 1 of the surface's own Cl has gone to a new site, and that state's energy includes this, on which the methods can differ much.", "r²SCAN+rVV10": 2.68, "HSE06-D3(BJ)": 2.88, "rev-vdW-DF2": 2.16, "RPBE": 0.31, "ωB97M-V": 2.99}], "agreement": {"margin": 0.03, "all methods but RPBE": {"on_each_member's_sign": {"agree": 2, "disagree": 0}, "on_each_pair's_order": {"agree": 1, "disagree": 0}}, "all methods": {"on_each_member's_sign": {"agree": 2, "disagree": 0}, "on_each_pair's_order": {"agree": 1, "disagree": 0}}, "HSE06-D3(BJ) against r²SCAN+rVV10": {"on_each_member's_sign": {"agree": 2, "disagree": 0}, "on_each_pair's_order": {"agree": 1, "disagree": 0}, "mean_difference": 0.195, "mean_absolute_difference_as_percent_of_the_mean_size": 7.1, "mean_absolute_difference_in_changes_between_members_as_percent_of_their_mean_size": 8.3}, "rev-vdW-DF2 against r²SCAN+rVV10": {"on_each_member's_sign": {"agree": 2, "disagree": 0}, "on_each_pair's_order": {"agree": 1, "disagree": 0}, "mean_difference": -0.515, "mean_absolute_difference_as_percent_of_the_mean_size": 18.8, "mean_absolute_difference_in_changes_between_members_as_percent_of_their_mean_size": 8.3}, "ωB97M-V against r²SCAN+rVV10": {"on_each_member's_sign": {"agree": 2, "disagree": 0}, "on_each_pair's_order": {"agree": 1, "disagree": 0}, "mean_difference": 0.29, "mean_absolute_difference_as_percent_of_the_mean_size": 10.6, "mean_absolute_difference_in_changes_between_members_as_percent_of_their_mean_size": 33.3}, "RPBE against r²SCAN+rVV10": {"on_each_member's_sign": {"agree": 2, "disagree": 0}, "on_each_pair's_order": {"agree": 1, "disagree": 0}, "mean_difference": -2.19, "mean_absolute_difference_as_percent_of_the_mean_size": 79.7, "mean_absolute_difference_in_changes_between_members_as_percent_of_their_mean_size": 308.3}}}, {"quantity": "the energy of the whole removal from this site, in eV", "methods_and_checks": ["A model of a step in thermal atomic layer etching. Materials and reagents are varied systematically, so this pair needn't be a known or workable etch. Each value is the energy of its equation's right side less the left, so a large positive one is a very unfavourable step. What isn't in square brackets is a gas. Each gas is the one written molecule, though some would condense or form dimers, as those of Al and Ga do strongly. Plane-wave PAW DFT, with no zero-point terms. Learned potentials proposed the structures, r²SCAN+rVV10 converged them, and any other method is a single point on those. RPBE has no dispersion term, so can put a state that dispersion binds, as it does a large adsorbed molecule, far too high. This sort of step hasn't been checked against measurements on surfaces. With two or more ligands on the atom, one search alone can miss a far lower form. "], "members": [{"member": "1", "note": "[surface] + CH₃CN → [vacancy] + MnCl₂(CH₃CN).", "r²SCAN+rVV10": 1.92, "HSE06-D3(BJ)": 2.15, "rev-vdW-DF2": 1.51, "RPBE": 0.46, "ωB97M-V": 2.21}, {"member": "2", "note": "[surface] + 2 CH₃CN → [vacancy] + MnCl₂(CH₃CN)₂.", "r²SCAN+rVV10": 1.19, "HSE06-D3(BJ)": 1.5, "rev-vdW-DF2": 0.86, "RPBE": 0.04, "ωB97M-V": 1.54}], "agreement": {"margin": 0.03, "all methods but RPBE": {"on_each_member's_sign": {"agree": 2, "disagree": 0}, "on_each_pair's_order": {"agree": 1, "disagree": 0}}, "all methods": {"on_each_member's_sign": {"agree": 2, "disagree": 0}, "on_each_pair's_order": {"agree": 1, "disagree": 0}}, "HSE06-D3(BJ) against r²SCAN+rVV10": {"on_each_member's_sign": {"agree": 2, "disagree": 0}, "on_each_pair's_order": {"agree": 1, "disagree": 0}, "mean_difference": 0.27, "mean_absolute_difference_as_percent_of_the_mean_size": 17.4, "mean_absolute_difference_in_changes_between_members_as_percent_of_their_mean_size": 11.0}, "rev-vdW-DF2 against r²SCAN+rVV10": {"on_each_member's_sign": {"agree": 2, "disagree": 0}, "on_each_pair's_order": {"agree": 1, "disagree": 0}, "mean_difference": -0.37, "mean_absolute_difference_as_percent_of_the_mean_size": 23.8, "mean_absolute_difference_in_changes_between_members_as_percent_of_their_mean_size": 11.0}, "ωB97M-V against r²SCAN+rVV10": {"on_each_member's_sign": {"agree": 2, "disagree": 0}, "on_each_pair's_order": {"agree": 1, "disagree": 0}, "mean_difference": 0.32, "mean_absolute_difference_as_percent_of_the_mean_size": 20.6, "mean_absolute_difference_in_changes_between_members_as_percent_of_their_mean_size": 8.2}, "RPBE against r²SCAN+rVV10": {"on_each_member's_sign": {"agree": 2, "disagree": 0}, "on_each_pair's_order": {"agree": 1, "disagree": 0}, "mean_difference": -1.3, "mean_absolute_difference_as_percent_of_the_mean_size": 83.9, "mean_absolute_difference_in_changes_between_members_as_percent_of_their_mean_size": 42.5}}}, {"quantity": "the energy of the whole removal from the bulk crystal, in eV", "methods_and_checks": ["A model of a step in thermal atomic layer etching. Materials and reagents are varied systematically, so this pair needn't be a known or workable etch. Each value is the energy of its equation's right side less the left, so a large positive one is a very unfavourable step. What isn't in square brackets is a gas. Each gas is the one written molecule, though some would condense or form dimers, as those of Al and Ga do strongly. Plane-wave PAW DFT, with no zero-point terms. Learned potentials proposed the structures, r²SCAN+rVV10 converged them, and any other method is a single point on those. RPBE has no dispersion term, so can put a state that dispersion binds, as it does a large adsorbed molecule, far too high. This sort of step hasn't been checked against measurements on surfaces. With two or more ligands on the atom, one search alone can miss a far lower form. "], "members": [{"member": "1", "note": "[Mn's share of the crystal] + CH₃CN → MnCl₂(CH₃CN).", "r²SCAN+rVV10": 1.4, "HSE06-D3(BJ)": 1.55, "rev-vdW-DF2": 1.1, "RPBE": 0.26, "ωB97M-V": 1.59}, {"member": "2", "note": "[Mn's share of the crystal] + 2 CH₃CN → MnCl₂(CH₃CN)₂.", "r²SCAN+rVV10": 0.67, "HSE06-D3(BJ)": 0.9, "rev-vdW-DF2": 0.45, "RPBE": -0.16, "ωB97M-V": 0.92}], "agreement": {"margin": 0.03, "all methods but RPBE": {"on_each_member's_sign": {"agree": 2, "disagree": 0}, "on_each_pair's_order": {"agree": 1, "disagree": 0}}, "all methods": {"on_each_member's_sign": {"agree": 1, "disagree": 1}, "on_each_pair's_order": {"agree": 1, "disagree": 0}}, "HSE06-D3(BJ) against r²SCAN+rVV10": {"on_each_member's_sign": {"agree": 2, "disagree": 0}, "on_each_pair's_order": {"agree": 1, "disagree": 0}, "mean_difference": 0.19, "mean_absolute_difference_as_percent_of_the_mean_size": 18.4, "mean_absolute_difference_in_changes_between_members_as_percent_of_their_mean_size": 11.0}, "rev-vdW-DF2 against r²SCAN+rVV10": {"on_each_member's_sign": {"agree": 2, "disagree": 0}, "on_each_pair's_order": {"agree": 1, "disagree": 0}, "mean_difference": -0.26, "mean_absolute_difference_as_percent_of_the_mean_size": 25.1, "mean_absolute_difference_in_changes_between_members_as_percent_of_their_mean_size": 11.0}, "ωB97M-V against r²SCAN+rVV10": {"on_each_member's_sign": {"agree": 2, "disagree": 0}, "on_each_pair's_order": {"agree": 1, "disagree": 0}, "mean_difference": 0.22, "mean_absolute_difference_as_percent_of_the_mean_size": 21.3, "mean_absolute_difference_in_changes_between_members_as_percent_of_their_mean_size": 8.2}, "RPBE against r²SCAN+rVV10": {"on_each_member's_sign": {"agree": 1, "disagree": 1}, "on_each_pair's_order": {"agree": 1, "disagree": 0}, "mean_difference": -0.985, "mean_absolute_difference_as_percent_of_the_mean_size": 95.2, "mean_absolute_difference_in_changes_between_members_as_percent_of_their_mean_size": 42.5}}}]}